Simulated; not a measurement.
{"formula": "FrLu3F10", "space_group": "P3m1", "property": "Bader charges", "method": {"name": "r²SCAN, with Bader's analysis of the density", "program": "our DFT code", "known_error": "In our tests on over 100 crystals, our DFT code's and VASP's mean charges of an element differed by 0.01 e in the median, and by about 0.3 e at most, in perchlorates, where our DFT code's match a calculation with all the electrons."}, "notes": ["A Bader charge is not an oxidation state: in a salt it's usually smaller, and in an alloy it also counts how the atoms share the space.", "Our own script averages the atoms' charges, and gives any maximum of the density on a bond between two like atoms of a non-metal or metalloid to those atoms.", "The values leave out spin–orbit coupling.", "The remaining notes are on the crystal's structure and ground state.", "Nearly all the compounds of Fr from which the hull is built are copies of like elements' compounds, so a missing competing phase is likelier than usual.", "r²SCAN puts Lu's filled 4f levels above fluorine's 2p band, so a fluoride's gap can be too narrow in r²SCAN. In our tests two Lu fluorides' gaps lay 1.2 to 1.3 eV under those with Y in place of Lu, against 0.2 to 0.3 in HSE06.", "The gap of a halide in r²SCAN is typically 25 to 35% too narrow, by our tests.", "With spin–orbit coupling a gap in r²SCAN is usually too narrow, so it needn't be nearer the real one than the gap without."], "structure": {"cell": {"a": 7.965, "c": 4.287}, "sites": [["Fr", "1a", 0, 0, 0], ["Lu", "3d", 0.49, 0.51, 0.4514], ["F", "1b", "1/3", "2/3", 0.312], ["F", "3d", 0.1696, 0.8304, 0.5191], ["F", "3d", 0.4981, 0.5019, 0.9505], ["F", "3d", 0.7853, 0.2147, 0.4356]], "relaxed_in": "r²SCAN", "starting_structure": "a guess, made by putting other elements into another crystal's structure, with its cell estimated from like compounds, by learned potentials and a fit to DFT's volumes"}, "values": {"mean_charges_e": {"Fr": 0.96, "Lu": 2.38, "F": -0.81}, "mean_basin_volumes_Å3": {"Fr": 40.5, "Lu": 11.5, "F": 15.9}}, "ground_state": {"method": "r²SCAN", "program": "our DFT code", "energy_above_hull_meV_per_atom": 0, "magnetic_order": "none"}, "run_times": {"this_property": ["Our DFT code, r²SCAN single point with Bader charges (14 atoms, 243 k-points): 75 s on 4 vCPUs (Intel Xeon)."]}}